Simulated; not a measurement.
{"material": "amorphous La₄₂Si₄₀Y₁₀Ti₈ oxide", "family": "silicate, aluminate and oxynitride glasses", "design": {"Al": 0, "Mg": 0, "Sr": 0, "La": 42, "Y": 10, "Sc": 0, "Ta": 0, "Ti": 8, "nitrogen": 0}, "nominal_atomic_percent": {"La": 15.33, "Si": 14.6, "Y": 3.65, "Ti": 2.92, "O": 63.5}, "method": "One small cell of this glass, which a learned potential quenched from the melt. r²SCAN in the DFT code relaxed the atoms without spin, in a cell whose volume the potential had set, and HSE06 was run on the result. A gap lies between a cell's highest filled and lowest empty levels at Γ, so tail and defect states count. The formation energy is from the elements' crystals and O₂ and N₂ molecules, with no correction. The quench is many orders of magnitude faster than any real melt's, and the glass has no hydrogen or pores, so a deposited film may be denser or lighter. This composition may crystallise or unmix when it is really melted.", "check_against_measurements": "None of these values has been checked against measurements.", "atoms_in_the_cell": {"La": 13, "O": 52, "Si": 12, "Ti": 2, "Y": 3}, "shows_crystalline_order": false, "formation_energy_ev_per_atom": -3.42, "r2scan_gap_ev": 3.761, "hse06_gap_ev": 4.968, "relaxation": {"converged": true, "steps": 6, "energy_change_ev": -0.14, "largest_force_left_ev_per_angstrom": 0.04}, "structure_from_the_learned_potential": {"cubic_cell_side_angstrom": 10.634, "positions_angstrom": {"La": [[10.042, 5.546, 9.183], [1.286, 1.338, 4.291], [3.528, 6.618, 0.078], [8.381, 2.0, 3.699], [7.677, 2.631, 7.586], [1.318, 0.736, 8.665], [6.708, 4.277, 0.684], [3.59, 8.124, 6.639], [6.464, 9.484, 1.905], [8.26, 9.19, 9.166], [3.408, 4.094, 7.441], [0.173, 5.03, 2.682], [10.229, 7.728, 5.418]], "O": [[10.238, 1.265, 0.12], [0.236, 7.371, 7.837], [10.587, 9.453, 9.501], [5.702, 5.793, 9.978], [1.696, 3.424, 3.263], [10.215, 0.61, 2.952], [3.981, 1.572, 4.319], [5.112, 5.796, 2.238], [6.632, 8.563, 4.11], [7.894, 6.842, 8.832], [6.97, 0.09, 0.054], [8.712, 9.183, 6.783], [4.143, 7.758, 3.908], [8.204, 0.736, 5.689], [4.512, 10.303, 6.056], [6.347, 0.669, 3.485], [7.073, 3.304, 5.256], [2.279, 6.35, 2.665], [5.982, 8.087, 7.327], [8.998, 3.242, 1.735], [1.864, 7.634, 5.019], [2.464, 2.6, 9.393], [2.508, 1.367, 6.46], [1.88, 9.059, 2.784], [6.703, 0.339, 8.186], [6.772, 5.863, 4.725], [4.38, 8.874, 0.701], [2.234, 9.073, 8.284], [9.798, 7.342, 3.031], [0.518, 3.722, 0.355], [8.805, 3.471, 9.835], [7.22, 7.121, 2.071], [4.95, 2.259, 6.832], [10.254, 5.412, 4.964], [4.492, 0.415, 9.828], [6.281, 4.883, 7.17], [4.097, 6.392, 8.059], [3.125, 4.265, 0.829], [1.399, 4.162, 6.485], [1.949, 5.076, 9.313], [9.255, 6.006, 0.852], [2.183, 10.565, 0.299], [0.164, 10.278, 5.744], [8.856, 8.785, 1.004], [9.634, 0.898, 7.842], [1.329, 7.451, 10.317], [10.159, 2.789, 5.108], [4.313, 0.538, 1.866], [6.225, 2.499, 9.707], [5.367, 2.941, 2.45], [4.546, 4.593, 5.162], [9.48, 4.256, 7.246]], "Si": [[9.437, 0.029, 6.5], [2.518, 7.76, 3.501], [3.754, 10.372, 0.506], [8.819, 7.308, 1.732], [10.504, 4.144, 5.976], [4.059, 1.23, 6.003], [6.143, 4.591, 5.533], [0.983, 8.281, 8.98], [6.043, 0.892, 9.592], [2.062, 3.825, 10.338], [5.014, 1.477, 3.026], [9.747, 2.766, 0.339]], "Ti": [[6.136, 6.448, 8.267], [5.895, 6.902, 3.524]], "Y": [[0.279, 9.969, 1.314], [3.626, 4.376, 3.061], [6.624, 9.744, 5.957]]}}, "structure_relaxed_by_dft": {"cubic_cell_side_angstrom": 10.634, "positions_angstrom": {"La": [[10.049, 5.55, 9.191], [1.323, 1.299, 4.272], [3.491, 6.622, 0.107], [8.413, 1.985, 3.693], [7.703, 2.614, 7.562], [1.31, 0.749, 8.673], [6.676, 4.325, 0.683], [3.558, 8.107, 6.662], [6.439, 9.476, 1.9], [8.261, 9.248, 9.175], [3.429, 4.047, 7.473], [0.192, 5.023, 2.659], [10.204, 7.691, 5.431]], "O": [[10.223, 1.26, 0.095], [0.27, 7.378, 7.852], [10.58, 9.472, 9.491], [5.704, 5.842, 9.988], [1.691, 3.39, 3.253], [10.204, 0.576, 2.947], [3.987, 1.612, 4.309], [5.123, 5.769, 2.264], [6.646, 8.568, 4.112], [7.89, 6.879, 8.82], [6.931, 0.125, 0.059], [8.704, 9.181, 6.787], [4.142, 7.744, 3.893], [8.2, 0.727, 5.691], [4.493, 10.295, 6.011], [6.351, 0.664, 3.471], [7.129, 3.37, 5.232], [2.281, 6.323, 2.677], [5.961, 8.083, 7.31], [8.987, 3.203, 1.728], [1.852, 7.628, 5.012], [2.447, 2.61, 9.402], [2.542, 1.41, 6.496], [1.88, 9.026, 2.759], [6.687, 0.339, 8.188], [6.764, 5.931, 4.784], [4.379, 8.901, 0.657], [2.252, 9.089, 8.353], [9.763, 7.351, 3.04], [0.498, 3.734, 0.342], [8.796, 3.463, 9.817], [7.191, 7.119, 2.066], [5.029, 2.237, 6.788], [10.267, 5.368, 4.943], [4.458, 0.462, 9.821], [6.31, 4.876, 7.186], [4.111, 6.371, 8.039], [3.107, 4.272, 0.852], [1.457, 4.154, 6.445], [1.956, 5.099, 9.342], [9.218, 6.005, 0.862], [2.168, 10.594, 0.325], [0.171, 10.26, 5.756], [8.83, 8.765, 0.996], [9.62, 0.896, 7.831], [1.285, 7.481, 10.36], [10.201, 2.742, 5.115], [4.325, 0.525, 1.875], [6.196, 2.526, 9.651], [5.373, 2.931, 2.442], [4.574, 4.597, 5.172], [9.553, 4.237, 7.246]], "Si": [[9.439, 0.012, 6.492], [2.515, 7.74, 3.501], [3.741, 10.398, 0.494], [8.789, 7.3, 1.744], [10.555, 4.114, 5.961], [4.075, 1.228, 6.003], [6.161, 4.613, 5.543], [0.982, 8.298, 9.005], [6.014, 0.915, 9.58], [2.049, 3.834, 10.353], [5.022, 1.471, 3.022], [9.731, 2.757, 0.325]], "Ti": [[6.147, 6.461, 8.239], [5.886, 6.906, 3.548]], "Y": [[0.281, 9.915, 1.325], [3.629, 4.335, 3.105], [6.606, 9.75, 5.936]]}}, "run_times": ["a learned potential's quench at 7 K/ps in LAMMPS, 4 melts to a run, 4 runs (400 to 403 atoms): 3,782 to 3,947 s each on 4 vCPUs (AMD EPYC).", "a learned potential's quench of 6 small cells in LAMMPS (82 atoms): 240 s on 4 vCPUs (AMD EPYC).", "r²SCAN relaxation, 6 runs (77 to 82 atoms): 48 to 94 s each on 16 vCPUs (AMD EPYC, Intel Xeon).", "r²SCAN single point, 6 runs (77 to 82 atoms): 7 to 20 s each on 16 vCPUs (AMD EPYC, Intel Xeon).", "HSE06 single point, 6 runs (77 to 82 atoms): 16 to 28 s each on 16 vCPUs (AMD EPYC, Intel Xeon)."]}